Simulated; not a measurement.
{"series": "Local modes of C_Si–v_Si in 4H-SiC, by charge", "what_changes": "the charge", "about": "These values are gathered from the members' own records, and the series may have further members that aren't given here. A pair of members is compared in the methods that have both. The methods disagree on it if two put it in opposite orders, each by more than any stated margin, and it's otherwise too close to tell if one is within that margin. Signs are counted likewise. A percentage is null where the mean size is within the margin. Agreement between methods doesn't show that they're right.", "quantities": [{"quantity": "the harmonic wavenumber of the highest local vibrational mode of the defect's light atoms and their neighbours, in cm⁻¹", "methods_and_checks": ["Plane-wave PAW DFT in VASP, by finite displacements, in cells of 64 to 224 sites. Each method relaxes the defect itself, on one fixed lattice. A mode counts as local only outside the host's phonon bands, so a defect with none may still vibrate faster than one whose mode lies in a gap between them. Another method's value is for the mode that is highest in r²SCAN, though it may not be that method's own highest. It's r²SCAN's value times their ratio, which may be from a smaller cell or fewer k-points. A small v is a vacancy. For modes of heavier atoms, r²SCAN passed a check against 45 measured lines in semiconductors, with none in an oxide. It found no mode for one. Its harmonic values of the rest were 2.0% off on average and 9% at worst, and its changes between defects in one host were 8% off, with the right sign in 269 of the 270 that were over 3%. HSE06 was about 2% off, and PBEsol and RPBE 3 to 4% too low."], "members": [{"member": "-2", "note": "In r²SCAN it lies in the gap between the host's phonon bands, from 627 to 740 cm⁻¹. It's mostly a motion of the atoms about the light ones. Its spin is undecided. The defect's other atoms may have a mode that lies higher, and above the bands.", "r²SCAN": 709.0, "HSE06": 729.0, "PBEsol": 711.0, "RPBE": 711.0}, {"member": "-1", "note": "In r²SCAN it lies in the gap between the host's phonon bands, from 627 to 740 cm⁻¹. It's mostly a motion of the atoms about the light ones. Its spin is undecided.", "r²SCAN": 701.0, "HSE06": 723.0, "PBEsol": 707.0, "RPBE": 707.0}], "agreement": {"margin": 10.0, "all methods": {"on_each_member's_sign": {"agree": 2, "disagree": 0}, "on_each_pair's_order": {"agree": 0, "disagree": 0, "too_close_to_tell": 1}}, "HSE06 against r²SCAN": {"on_each_member's_sign": {"agree": 2, "disagree": 0}, "on_each_pair's_order": {"agree": 0, "disagree": 0, "too_close_to_tell": 1}, "mean_difference": 21.0, "mean_absolute_difference_as_percent_of_the_mean_size": 3.0, "mean_absolute_difference_in_changes_between_members_as_percent_of_their_mean_size": null}, "PBEsol against r²SCAN": {"on_each_member's_sign": {"agree": 2, "disagree": 0}, "on_each_pair's_order": {"agree": 0, "disagree": 0, "too_close_to_tell": 1}, "mean_difference": 4.0, "mean_absolute_difference_as_percent_of_the_mean_size": 0.6, "mean_absolute_difference_in_changes_between_members_as_percent_of_their_mean_size": null}, "RPBE against r²SCAN": {"on_each_member's_sign": {"agree": 2, "disagree": 0}, "on_each_pair's_order": {"agree": 0, "disagree": 0, "too_close_to_tell": 1}, "mean_difference": 4.0, "mean_absolute_difference_as_percent_of_the_mean_size": 0.6, "mean_absolute_difference_in_changes_between_members_as_percent_of_their_mean_size": null}}}]}